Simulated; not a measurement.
{"material": "Fm-3m HfO₂(110) on R-3c RhF₃(10-14)", "family": "junctions of semiconductors and insulators", "design": {"substrate": "RhF3", "film": "HfO2 Fm-3m", "fit": 1}, "method": "One abrupt interface between two stoichiometric slabs in vacuum, at 0 K, with the film strained to the substrate. Indices are on the axes of each space group's standard setting. Each crystal was relaxed beforehand in r²SCAN+rVV10 in VASP. The learned potential PET-MAD ranked its faces and endings, and with D3 chose the arrangement, and but for magnetic metals and some other magnets set the film's thinning and inner displacements and each slab's far face, which DFT holds as they are. r²SCAN+rVV10 in our DFT code (PAW, 480 eV, dipole correction) relaxed up to 6 Å on each side of the interface, and the same atoms of each slab alone, for up to three pairs of endings. The values are those of the pair with the highest work of separation less the cost of its two cuts, which is the potential's less what the bare slabs gain in DFT. Band edges are those of the unstrained bulk crystals in HSE06, plus any spin–orbit shift from r²SCAN in VASP, lined up by the atoms' potentials in each slab's middle, and followed to the interface along any field there.", "check_against_measurements": {"summary": "The valence offsets were compared with published measurements on 103 pairs, whatever face was measured, and the conduction offsets on 40, many of them derived from measured gaps. They were 0.91 and 0.93 eV off (root mean square). Half of the valence offsets were within 0.38 eV, but 19 missed by over 1 eV, and the worst by 3.9 eV. Sorted afterwards, those with a face that is said to be made neutral by a partly filled plane, or with a warning of a field, did no better than predicting no change, and those with a gap of over 6 eV were about 1.2 eV off. The work and the dipole are unchecked. About a fifth of the library was added after this comparison: most of its magnets, ordered alloys and semimetals, every crystal of over 24 atoms, and those with Pr, Nd or a noble gas.", "properties": {"valence offset": {"bar": "missed, with a mean error in a change of 0.92 eV, against a bar of 0.35 and 1.76 for predicting no change", "least_change_taken_as_resolved": "0.95 eV"}, "conduction offset": {"bar": "missed, with a mean error in a change of 0.70 eV, against a bar of 0.35 and 1.42 for predicting no change", "least_change_taken_as_resolved": "0.95 eV"}}}, "known_limit": "Our DFT code often warns that a k-mesh, which is shifted off Γ, lacks the crystal's symmetry. For 107 bulk crystals with that warning, the HSE06 gaps were within 0.1 eV of VASP's. Its effect on the slabs is untested.", "warnings": ["Nothing tests how far the two crystals would react in time, or whether this interface could be grown. Other faces, endings or oxygen contents can give very different values."], "substrate": {"formula": "RhF3", "space_group": "R-3c", "lattice_lengths_A": [4.837, 4.837, 13.542], "face": "(10-14)", "cells_in_the_ending": 1, "outer_planes_before_relaxing": "F₂, Rh₂F₂ at 0.9 Å, F₂ at 1.7 Å, F₂ at 2.6 Å", "on_the_relaxed_bare_face": "each element's outermost atom lies at a depth of 0.0 Å for F and 1.0 Å for Rh", "hse06_gap_eV": 3.2, "r2scan_rvv10_gap_without_spin_orbit_coupling_eV": 1.43, "spin_orbit_coupling_included": true, "bare_ionisation_energy_eV": 8.87, "bare_electron_affinity_eV": 5.67}, "film": {"formula": "HfO2", "space_group": "Fm-3m", "lattice_lengths_A": [5.038, 5.038, 5.038], "face": "(110)", "cells_in_the_ending": 1, "outer_planes_before_relaxing": "HfO₂, HfO₂ at 1.8 Å", "on_the_relaxed_bare_face": "each element's outermost atom lies at a depth of 0.0 Å for O and 0.2 Å for Hf", "note": "The lattice lengths are the unstrained crystal's, and the bare levels the strained film's.", "hse06_gap_eV": 5.43, "r2scan_rvv10_gap_without_spin_orbit_coupling_eV": 4.29, "spin_orbit_coupling_included": true, "bare_ionisation_energy_eV": 6.18, "bare_electron_affinity_eV": 0.74}, "fit": "2 cells of HfO₂(110) on 1 of RhF₃(10-14), with [001] along [1-210], in 34.7 Å² and 138 atoms; the film is strained by +0.8% and −4.0% in the plane and +0.8% along its normal", "values": {"valence_offset_eV": -0.01, "conduction_offset_eV": 2.22, "work_of_separation_J_per_m2": 3.31, "shortest_distance_across_A": 2.0, "interface_dipole_eV": -2.71, "alignment": "between types I and II, as the two valence edges are nearly level"}, "standard_errors": {}, "definitions": {"valence_offset_eV": "The film's valence edge less the substrate's.", "conduction_offset_eV": "The film's conduction edge less the substrate's.", "work_of_separation_J_per_m2": "The energy to part the interface into two relaxed slabs, with the film still strained.", "shortest_distance_across_A": "The shortest distance between an atom of the substrate and one of the film.", "interface_dipole_eV": "How far joining raises the film's levels against the substrate's, from where a common vacuum level puts them."}, "search": ["the learned potential PET-MAD, with D3's dispersion, relaxed 30 placings of 3 pairs of endings, and has a work of separation of 3.26 J/m² for this one", "RhF₃ ends, before relaxing and in one cell of its face, in F₂, Rh₂F₂ at 0.9 Å, F₂ at 1.7 Å, F₂ at 2.6 Å", "HfO₂ ends, before relaxing and in one cell of its face, in HfO₂, HfO₂ at 1.8 Å"], "other_endings": [], "bonding": "shortest distance across 2.00 Å (Hf–F, the film's atom first); contacts within 1.17 times their covalent radii and 0.7 Å of both atoms' shortest: Hf–F 8.6 per nm² at 2.00–2.58 Å, O–Rh 5.8 per nm² at 2.01–2.05 Å", "structure": {"cell_A": [[4.837, 0.0, 0.0], [0.0, 7.181, 0.0], [0.0, 0.0, 56.0]], "symbols": "F F Rh Rh F F F F F F Rh Rh F F F F F F Rh Rh F F F F F F Rh Rh F F F F F F Rh Rh F F F F F F Rh Rh F F F F F F Rh Rh F F F F F F Rh Rh F F F F F F Rh Rh F F F F Hf O O Hf O O Hf O O Hf O O Hf O O Hf O O Hf O O Hf O O Hf O O Hf O O Hf O O Hf O O Hf O O Hf O O Hf O O Hf O O Hf O O Hf O O Hf O O Hf O O Hf O O Hf O O", "substrate_atoms": 72, "positions_from_the_learned_potential_A": [[1.37, 6.93, 6.7], [3.46, 3.34, 6.7], [4.83, 2.69, 7.8], [0.01, 6.28, 7.8], [0.84, 4.48, 7.7], [3.99, 0.89, 7.7], [3.21, 5.52, 8.71], [1.62, 1.93, 8.71], [4.05, 3.05, 9.57], [0.78, 6.64, 9.57], [2.41, 5.91, 10.46], [2.42, 2.32, 10.46], [3.25, 0.53, 10.44], [1.58, 4.12, 10.45], [0.8, 1.61, 11.34], [4.04, 5.21, 11.34], [1.63, 6.32, 12.24], [3.21, 2.73, 12.24], [0.0, 2.0, 13.1], [0.0, 5.59, 13.1], [0.84, 3.79, 13.1], [4.0, 0.2, 13.1], [3.21, 4.86, 13.97], [1.63, 1.27, 13.97], [4.05, 2.39, 14.88], [0.79, 5.98, 14.88], [2.42, 5.25, 15.74], [2.42, 1.66, 15.74], [3.25, 7.05, 15.74], [1.58, 3.46, 15.74], [0.79, 0.93, 16.6], [4.05, 4.52, 16.6], [1.63, 5.65, 17.51], [3.21, 2.06, 17.51], [0.0, 1.33, 18.37], [0.0, 4.92, 18.37], [0.84, 3.13, 18.37], [4.0, 6.72, 18.37], [3.21, 4.19, 19.23], [1.63, 0.6, 19.23], [4.05, 1.73, 20.14], [0.79, 5.32, 20.14], [2.42, 4.59, 21.0], [2.42, 1.0, 21.0], [3.25, 6.38, 21.0], [1.58, 2.79, 21.0], [0.79, 0.27, 21.87], [4.05, 3.86, 21.87], [1.63, 4.99, 22.78], [3.21, 1.39, 22.78], [0.0, 0.67, 23.64], [0.0, 4.26, 23.64], [0.84, 2.46, 23.64], [4.0, 6.05, 23.64], [3.21, 3.53, 24.5], [1.63, 7.12, 24.5], [4.02, 1.04, 25.4], [0.81, 4.63, 25.41], [2.44, 3.91, 26.27], [2.39, 0.32, 26.28], [3.24, 5.71, 26.26], [1.59, 2.12, 26.32], [0.71, 6.87, 27.12], [4.07, 3.16, 27.13], [1.68, 4.31, 28.06], [3.13, 0.7, 28.09], [4.75, 7.13, 28.95], [0.08, 3.58, 28.92], [0.87, 1.76, 29.19], [3.98, 5.32, 28.84], [3.36, 2.6, 29.64], [1.61, 6.33, 29.47], [2.08, 5.95, 49.06], [3.26, 4.16, 49.3], [0.9, 4.16, 49.3], [4.5, 4.16, 47.61], [0.85, 5.95, 47.47], [3.29, 2.36, 47.46], [2.08, 2.37, 45.61], [3.31, 4.16, 45.68], [0.89, 4.16, 45.68], [4.5, 4.16, 43.88], [0.87, 2.36, 43.88], [3.29, 5.95, 43.88], [2.08, 2.36, 42.08], [3.29, 4.16, 42.08], [0.87, 4.16, 42.08], [4.5, 4.16, 40.29], [0.87, 2.36, 40.29], [3.29, 2.36, 40.29], [2.08, 2.36, 38.49], [3.29, 4.16, 38.49], [0.87, 4.16, 38.49], [4.5, 4.16, 36.7], [0.87, 2.36, 36.7], [3.29, 2.36, 36.7], [2.08, 2.31, 34.92], [3.25, 4.08, 34.79], [0.84, 4.21, 35.01], [4.51, 4.12, 33.19], [1.06, 2.64, 33.06], [3.46, 2.1, 32.94], [2.18, 2.47, 31.28], [3.32, 4.19, 31.58], [0.98, 4.0, 30.67], [2.08, 2.36, 49.06], [3.26, 0.57, 49.3], [0.9, 0.57, 49.3], [4.5, 0.57, 47.61], [0.85, 2.36, 47.47], [3.29, 5.95, 47.46], [2.08, 5.96, 45.61], [3.31, 0.57, 45.68], [0.89, 0.57, 45.68], [4.5, 0.57, 43.88], [0.87, 5.95, 43.88], [3.29, 2.36, 43.88], [2.08, 5.95, 42.08], [3.29, 0.57, 42.08], [0.87, 0.57, 42.08], [4.5, 0.57, 40.29], [0.87, 5.95, 40.29], [3.29, 5.95, 40.29], [2.08, 5.95, 38.49], [3.29, 0.57, 38.49], [0.87, 0.57, 38.49], [4.5, 0.57, 36.7], [0.87, 5.95, 36.7], [3.29, 5.95, 36.7], [2.09, 5.98, 34.9], [3.15, 0.6, 35.1], [0.78, 0.51, 34.7], [4.69, 0.49, 32.82], [1.01, 5.67, 32.92], [3.4, 6.14, 33.2], [2.28, 5.87, 31.31], [3.91, 7.13, 30.82], [1.47, 0.61, 31.61]], "relaxed_positions_A": [[1.37, 6.93, 6.7], [3.46, 3.34, 6.7], [4.83, 2.69, 7.8], [0.01, 6.28, 7.8], [0.84, 4.48, 7.7], [3.99, 0.89, 7.7], [3.21, 5.52, 8.71], [1.62, 1.93, 8.71], [4.05, 3.05, 9.57], [0.78, 6.64, 9.57], [2.41, 5.91, 10.46], [2.42, 2.32, 10.46], [3.25, 0.53, 10.44], [1.58, 4.12, 10.45], [0.8, 1.61, 11.34], [4.04, 5.21, 11.34], [1.63, 6.32, 12.24], [3.21, 2.73, 12.24], [0.0, 2.0, 13.1], [0.0, 5.59, 13.1], [0.84, 3.79, 13.1], [4.0, 0.2, 13.1], [3.21, 4.86, 13.97], [1.63, 1.27, 13.97], [4.05, 2.39, 14.88], [0.79, 5.98, 14.88], [2.42, 5.25, 15.74], [2.42, 1.66, 15.74], [3.25, 7.05, 15.74], [1.58, 3.46, 15.74], [0.79, 0.93, 16.6], [4.05, 4.52, 16.6], [1.63, 5.65, 17.51], [3.21, 2.06, 17.51], [0.0, 1.33, 18.37], [0.0, 4.92, 18.37], [0.84, 3.13, 18.37], [4.0, 6.72, 18.37], [3.21, 4.19, 19.23], [1.63, 0.6, 19.23], [4.05, 1.73, 20.14], [0.79, 5.32, 20.14], [2.42, 4.59, 21.0], [2.42, 1.0, 21.0], [3.25, 6.38, 21.0], [1.58, 2.79, 21.0], [0.79, 0.27, 21.87], [4.05, 3.86, 21.87], [1.63, 4.99, 22.78], [3.21, 1.39, 22.78], [0.0, 0.67, 23.64], [0.0, 4.26, 23.64], [0.84, 2.46, 23.64], [4.0, 6.05, 23.64], [3.21, 3.53, 24.5], [1.63, 7.12, 24.5], [4.02, 1.05, 25.4], [0.81, 4.64, 25.41], [2.44, 3.91, 26.27], [2.39, 0.32, 26.28], [3.24, 5.71, 26.26], [1.58, 2.12, 26.31], [0.71, 6.87, 27.11], [4.07, 3.17, 27.12], [1.69, 4.31, 28.05], [3.12, 0.71, 28.09], [4.74, 7.14, 28.95], [0.08, 3.58, 28.91], [0.88, 1.76, 29.16], [3.96, 5.33, 28.85], [3.36, 2.6, 29.63], [1.6, 6.33, 29.46], [2.09, 5.95, 49.05], [3.28, 4.16, 49.28], [0.91, 4.16, 49.29], [4.51, 4.16, 47.59], [0.86, 5.95, 47.45], [3.3, 2.36, 47.45], [2.1, 2.37, 45.6], [3.32, 4.16, 45.66], [0.9, 4.16, 45.66], [4.51, 4.16, 43.86], [0.88, 2.36, 43.86], [3.3, 5.95, 43.86], [2.09, 2.36, 42.07], [3.3, 4.16, 42.07], [0.88, 4.16, 42.07], [4.51, 4.16, 40.27], [0.88, 2.36, 40.27], [3.3, 2.36, 40.27], [2.09, 2.36, 38.48], [3.3, 4.16, 38.48], [0.88, 4.16, 38.48], [4.51, 4.16, 36.68], [0.88, 2.36, 36.68], [3.3, 2.36, 36.68], [2.09, 2.31, 34.89], [3.24, 4.09, 34.77], [0.84, 4.21, 34.99], [4.51, 4.13, 33.16], [1.05, 2.63, 33.04], [3.46, 2.1, 32.94], [2.19, 2.47, 31.27], [3.32, 4.19, 31.56], [0.98, 4.0, 30.67], [2.09, 2.36, 49.05], [3.28, 0.57, 49.28], [0.91, 0.57, 49.29], [4.51, 0.57, 47.59], [0.86, 2.36, 47.45], [3.3, 5.95, 47.45], [2.1, 5.96, 45.6], [3.32, 0.57, 45.66], [0.9, 0.57, 45.66], [4.51, 0.57, 43.86], [0.88, 5.95, 43.86], [3.3, 2.36, 43.86], [2.09, 5.95, 42.07], [3.3, 0.57, 42.07], [0.88, 0.57, 42.07], [4.51, 0.57, 40.27], [0.88, 5.95, 40.27], [3.3, 5.95, 40.27], [2.09, 5.95, 38.48], [3.3, 0.57, 38.48], [0.88, 0.57, 38.48], [4.51, 0.57, 36.68], [0.88, 5.95, 36.68], [3.3, 5.95, 36.68], [2.1, 5.98, 34.88], [3.16, 0.6, 35.08], [0.78, 0.51, 34.69], [4.7, 0.5, 32.81], [1.01, 5.67, 32.9], [3.41, 6.14, 33.19], [2.28, 5.87, 31.29], [3.9, 7.16, 30.82], [1.47, 0.61, 31.6]], "largest_force_eV_per_A": 0.031}, "notes_on_the_results": {"warnings": ["In the slab of HfO₂, the elements' potentials have shifted from the bulk's by amounts that differ by 0.27 eV, and their mean places its edges."]}, "run_times": ["structure search with the learned potential PET-MAD and D3 (138 atoms): 359 s on 16 vCPUs (Intel Xeon).", "r²SCAN+rVV10 potentials and edges of a bulk crystal in our DFT code, 2 runs (3 to 8 atoms): 4 to 7 s each on 16 vCPUs (AMD EPYC, Intel Xeon).", "HSE06 band edges of a bulk crystal in our DFT code, 2 runs (3 to 8 atoms): 6 to 8 s each on 16 vCPUs (AMD EPYC, Intel Xeon).", "r²SCAN+rVV10 relaxation of a slab in our DFT code, 3 runs (66 to 138 atoms): 98 to 258 s each on 16 vCPUs (AMD EPYC).", "r²SCAN+rVV10 single point of a slab in our DFT code, 3 runs (66 to 138 atoms): 52 to 404 s each on 16 vCPUs (AMD EPYC, Intel Xeon)."]}